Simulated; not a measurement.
{"series": "Adsorption of the chlorosilanes on bare hexagonal La₂O₃(0001)", "what_changes": "the number of Cl", "about": "These values are gathered from the members' own records, and the series may have further members that aren't given here. A pair of members is compared in the methods that have both. The methods disagree on it if two put it in opposite orders, each by more than any stated margin, and it's otherwise too close to tell if one is within that margin. Signs are counted likewise. A percentage is null where the mean size is within the margin. Agreement between methods doesn't show that they're right.", "quantities": [{"quantity": "adsorption energy, in eV", "methods_and_checks": ["Plane-wave PAW DFT, with one adsorbate in a periodic slab's cell. A learned potential proposed the poses, r²SCAN+rVV10 relaxed the best, and the other functionals took its lowest structure, which they relaxed again on metals and left as it was elsewhere, so another form may be lower in them. Each value is for the lowest structure found in which the adsorbate stays whole, counted from the clean slab and the free adsorbate, and is negative for binding. A member that reacted in every start, or in effect in its lowest structure, is missing. Reactions weren't searched for and no barrier was calculated, so a member with no remark on a lower product may be only metastable too. Members can also differ in their cell, as each one's coverage shows, and unlike surfaces in their slab's thickness and in how fully they're ended."], "members": [{"member": "SiH4", "note": "0.8 per nm²; Si bonded to the surface's O at 1.81 Å; its class is unchecked against measurements", "r²SCAN+rVV10": -0.57, "rev-vdW-DF2": -0.35, "RPBE-D3": -0.16, "HSE06-D3": -0.8, "ωB97M-V": -0.56}, {"member": "SiH2Cl2", "note": "0.8 per nm²; Cl bonded to the surface's La at 3.02 Å; the search also met a lower product of a reaction, at -2.38 eV in r²SCAN+rVV10; its class is unchecked against measurements", "r²SCAN+rVV10": -1.34, "rev-vdW-DF2": -1.08, "RPBE-D3": -0.87, "HSE06-D3": -1.68, "ωB97M-V": -1.36}, {"member": "SiHCl3", "note": "0.8 per nm²; Cl bonded to the surface's La at 2.98 Å; the search also met a lower product of a reaction, at -2.59 eV in r²SCAN+rVV10; its class is unchecked against measurements", "r²SCAN+rVV10": -1.57, "rev-vdW-DF2": -1.29, "RPBE-D3": -1.01, "HSE06-D3": -1.95, "ωB97M-V": -1.6}, {"member": "SiCl4", "note": "0.8 per nm²; Si bonded to the surface's O at 1.68 Å; the search also met a lower product of a reaction, at -2.82 eV in r²SCAN+rVV10; its class is unchecked against measurements", "r²SCAN+rVV10": -1.75, "rev-vdW-DF2": -1.45, "RPBE-D3": -1.15, "HSE06-D3": -2.22, "ωB97M-V": -1.76}], "agreement": {"margin": 0.05, "all methods": {"on_each_member's_sign": {"agree": 4, "disagree": 0}, "on_each_pair's_order": {"agree": 6, "disagree": 0}}, "rev-vdW-DF2 against r²SCAN+rVV10": {"on_each_member's_sign": {"agree": 4, "disagree": 0}, "on_each_pair's_order": {"agree": 6, "disagree": 0}, "mean_difference": 0.265, "mean_absolute_difference_as_percent_of_the_mean_size": 20.3, "mean_absolute_difference_in_changes_between_members_as_percent_of_their_mean_size": 6.9}, "RPBE-D3 against r²SCAN+rVV10": {"on_each_member's_sign": {"agree": 4, "disagree": 0}, "on_each_pair's_order": {"agree": 6, "disagree": 0}, "mean_difference": 0.51, "mean_absolute_difference_as_percent_of_the_mean_size": 39.0, "mean_absolute_difference_in_changes_between_members_as_percent_of_their_mean_size": 17.5}, "HSE06-D3 against r²SCAN+rVV10": {"on_each_member's_sign": {"agree": 4, "disagree": 0}, "on_each_pair's_order": {"agree": 6, "disagree": 0}, "mean_difference": -0.355, "mean_absolute_difference_as_percent_of_the_mean_size": 27.2, "mean_absolute_difference_in_changes_between_members_as_percent_of_their_mean_size": 20.2}, "ωB97M-V against r²SCAN+rVV10": {"on_each_member's_sign": {"agree": 4, "disagree": 0}, "on_each_pair's_order": {"agree": 6, "disagree": 0}, "mean_difference": -0.0125, "mean_absolute_difference_as_percent_of_the_mean_size": 1.3, "mean_absolute_difference_in_changes_between_members_as_percent_of_their_mean_size": 3.4}}}]}